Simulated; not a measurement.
{"formula": "Ta6NiRu", "space_group": "Pm-3", "property": "orbital make-up of the electronic states", "method": {"name": "r²SCAN, with Löwdin's projections of the states", "program": "our DFT code", "known_error": "In our tests on 61 crystals, our DFT code and VASP agreed within 0.05 eV on a centre and 1 point on a share nine times in ten, but another choice of orbitals often changes a share by 10 to 60% of itself, and typically moves a centre by 0.1 eV, or by 0.3 for an early metal's d and 0.7 for a metal's p."}, "notes": ["Our DFT code projects the states on free atoms' orbitals, made orthogonal by Löwdin's method, and our own script averages over energy, so counts and shares are approximate.", "A shell's centre is the mean energy of the middle 80% of its filled states, over all its element's atoms, and its marks are the means around their 10% and 90% points. Its count includes its share of the bonds, so a formally empty shell has one too.", "Energies are from the Fermi level, and states are counted down to −12 eV, or −17 for Ta 5d. A shell may have gaps between its marks, so its centre is a mean and needn't be a level. Weight in a distant band can pull a mark far out, and the centre too.", "Densities of states are of both spins, and are converged to about 5%, except beside narrow peaks and in dips. Those at the Fermi level are averaged over about 0.1 eV, so beside a steep edge they take in its tail.", "The rest of the states lies in shells that aren't named, such as most elements' outer s, or in no orbital, as between the atoms. Most metals' empty p shells aren't projected on, so their neighbours' counts and shares take in part of that weight.", "These states are calculated without spin–orbit coupling, which would split Ta 5d."], "values": {"filled_shells": {"Ta 5d": {"electrons_per_atom": 4.0, "centre_eV": -2.28, "lower_mark_eV": -4.5, "upper_mark_eV": -0.6}, "Ni 3d": {"electrons_per_atom": 8.7, "centre_eV": -2.28, "lower_mark_eV": -3.2, "upper_mark_eV": -1.0}, "Ru 4d": {"electrons_per_atom": 7.2, "centre_eV": -2.75, "lower_mark_eV": -4.4, "upper_mark_eV": -1.0}}, "states_at_the_fermi_level_per_eV_per_atom": 0.63, "mean_states_per_eV_per_atom_in_ranges_from_the_fermi_level": {"−1.5 to 0 eV": 1.02, "−0.3 to 0 eV": 0.7, "0 to 0.3 eV": 0.58, "0 to 1.5 eV": 0.84}, "shares_at_the_fermi_level_percent": {"Ta 5d": 69, "Ni 3d": 17, "Ru 4d": 5, "the rest": 9}, "states_at_the_fermi_level_per_eV_per_atom_of_its_element": {"Ta 5d": 0.58, "Ni 3d": 0.87, "Ru 4d": 0.26}}, "structure": {"cell": {"a": 5.102}, "sites": [["Ta", "6f", 0.2505, 0, 0.5], ["Ni", "1a", 0, 0, 0], ["Ru", "1b", 0.5, 0.5, 0.5]], "relaxed_in": "r²SCAN", "starting_structure": "a guess, made by putting other elements into a structure that a learned potential had relaxed, and scaling its cell"}, "ground_state": {"method": "r²SCAN", "program": "our DFT code", "energy_above_hull_meV_per_atom": 72, "magnetic_order": "none"}, "notes_on_the_results": {"notes": ["Within 1.5 eV of the Fermi level the density of states, per eV and atom and averaged over about 0.1 eV, is highest (1.62) at −1.35 eV. Within 1.5 eV of the Fermi level it is lowest (0.54) at +0.30 eV."]}, "run_times": {"this_property": ["Our DFT code, r²SCAN single point with density of states (8 atoms, 7×7×7 k-mesh, 13×13×13 k-mesh for the density of states): 28 s on 4 vCPUs (Intel Xeon)."]}}